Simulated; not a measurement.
{"material": "R-3m Ca₂AsI(10-14) on I4/mmm Ca₄As₂O(001)", "family": "junctions of semiconductors and insulators", "design": {"substrate": "Ca4As2O", "film": "Ca2AsI", "fit": 1}, "method": "One abrupt interface between two stoichiometric slabs in vacuum, at 0 K, with the film strained to the substrate. Indices are on the axes of each space group's standard setting. Each crystal was relaxed beforehand in r²SCAN+rVV10 in VASP. The learned potential PET-MAD ranked its faces and endings, and with D3 chose the arrangement, and but for magnetic metals and some other magnets set the film's thinning and inner displacements and each slab's far face, which DFT holds as they are. r²SCAN+rVV10 in our DFT code (PAW, 480 eV, dipole correction) relaxed up to 6 Å on each side of the interface, and the same atoms of each slab alone, for up to three pairs of endings. The values are those of the pair with the highest work of separation less the cost of its two cuts, which is the potential's less what the bare slabs gain in DFT. Band edges are those of the unstrained bulk crystals in HSE06, plus any spin–orbit shift from r²SCAN in VASP, lined up by the atoms' potentials in each slab's middle, and followed to the interface along any field there.", "check_against_measurements": {"summary": "The valence offsets were compared with published measurements on 103 pairs, whatever face was measured, and the conduction offsets on 40, many of them derived from measured gaps. They were 0.91 and 0.93 eV off (root mean square). Half of the valence offsets were within 0.38 eV, but 19 missed by over 1 eV, and the worst by 3.9 eV. Sorted afterwards, those with a face that is said to be made neutral by a partly filled plane, or with a warning of a field, did no better than predicting no change, and those with a gap of over 6 eV were about 1.2 eV off. The work and the dipole are unchecked. About a fifth of the library was added after this comparison: most of its magnets, ordered alloys and semimetals, every crystal of over 24 atoms, and those with Pr, Nd or a noble gas.", "properties": {"valence offset": {"bar": "missed, with a mean error in a change of 0.92 eV, against a bar of 0.35 and 1.76 for predicting no change", "least_change_taken_as_resolved": "0.95 eV"}, "conduction offset": {"bar": "missed, with a mean error in a change of 0.70 eV, against a bar of 0.35 and 1.42 for predicting no change", "least_change_taken_as_resolved": "0.95 eV"}}}, "known_limit": "Our DFT code often warns that a k-mesh, which is shifted off Γ, lacks the crystal's symmetry. For 107 bulk crystals with that warning, the HSE06 gaps were within 0.1 eV of VASP's. Its effect on the slabs is untested.", "warnings": ["Nothing tests how far the two crystals would react in time, or whether this interface could be grown. Other faces, endings or oxygen contents can give very different values."], "substrate": {"formula": "Ca4As2O", "space_group": "I4/mmm", "lattice_lengths_A": [4.53, 4.53, 15.358], "face": "(001)", "cells_in_the_ending": 1, "outer_planes_before_relaxing": "Ca, As at 0.5 Å, Ca₂O at 2.6 Å", "on_the_relaxed_bare_face": "each element's outermost atom lies at a depth of 0.0 Å for Ca, 0.4 Å for As and 2.5 Å for O", "hse06_gap_eV": 1.86, "r2scan_rvv10_gap_without_spin_orbit_coupling_eV": 1.55, "spin_orbit_coupling_included": true, "bare_ionisation_energy_eV": 3.9, "bare_electron_affinity_eV": 2.04}, "film": {"formula": "Ca2AsI", "space_group": "R-3m", "lattice_lengths_A": [4.372, 4.372, 22.211], "face": "(10-14)", "cells_in_the_ending": 1, "outer_planes_before_relaxing": "CaAsI, Ca at 0.5 Å", "on_the_relaxed_bare_face": "each element's outermost atom lies at a depth of 0.0 Å for I, 0.0 Å for Ca and 0.0 Å for As", "note": "The lattice lengths are the unstrained crystal's, and the bare levels the strained film's.", "hse06_gap_eV": 2.1, "r2scan_rvv10_gap_without_spin_orbit_coupling_eV": 1.8, "spin_orbit_coupling_included": true, "bare_ionisation_energy_eV": 4.32, "bare_electron_affinity_eV": 2.21}, "fit": "1 cell of Ca₂AsI(10-14) on 2 of Ca₄As₂O(001), with [1-210] along [010], in 41.0 Å² and 66 atoms; the film is strained by +3.6% and +1.1% in the plane and −0.9% along its normal", "values": {"valence_offset_eV": 0.02, "conduction_offset_eV": 0.26, "work_of_separation_J_per_m2": 1.15, "shortest_distance_across_A": 2.81, "interface_dipole_eV": 0.43, "alignment": "between types I and II, as the two valence edges are nearly level"}, "standard_errors": {}, "definitions": {"valence_offset_eV": "The film's valence edge less the substrate's.", "conduction_offset_eV": "The film's conduction edge less the substrate's.", "work_of_separation_J_per_m2": "The energy to part the interface into two relaxed slabs, with the film still strained.", "shortest_distance_across_A": "The shortest distance between an atom of the substrate and one of the film.", "interface_dipole_eV": "How far joining raises the film's levels against the substrate's, from where a common vacuum level puts them."}, "search": ["the learned potential PET-MAD, with D3's dispersion, relaxed 32 placings, and has a work of separation of 1.20 J/m² for this one", "Ca₄As₂O ends, before relaxing and in one cell of its face, in Ca, As at 0.5 Å, Ca₂O at 2.6 Å", "Ca₂AsI ends, before relaxing and in one cell of its face, in CaAsI, Ca at 0.5 Å"], "other_endings": [], "bonding": "shortest distance across 2.81 Å (As–Ca, the film's atom first); contacts within 1.17 times their covalent radii and 0.7 Å of both atoms' shortest: As–Ca 2.4 per nm² at 2.81 Å, Ca–As 4.9 per nm² at 3.03–3.30 Å, I–Ca 2.4 per nm² at 3.05 Å", "structure": {"cell_A": [[4.53, 0.0, 0.0], [0.0, 9.061, 0.0], [0.0, 0.0, 51.84]], "symbols": "Ca As Ca Ca O As Ca Ca As Ca Ca O As Ca Ca As Ca Ca O As Ca Ca As Ca Ca O As Ca Ca As Ca Ca O As Ca Ca As Ca Ca O As Ca Ca As I Ca Ca As I Ca Ca As I Ca Ca As I Ca Ca As I Ca Ca As I Ca", "substrate_atoms": 42, "positions_from_the_learned_potential_A": [[0.0, 0.0, 6.57], [2.26, 2.26, 6.98], [2.26, 0.0, 9.09], [4.53, 2.27, 9.09], [4.53, 9.06, 9.04], [2.27, 2.27, 11.19], [0.0, 0.0, 11.72], [2.27, 2.27, 14.13], [0.0, 0.0, 14.66], [0.0, 2.27, 16.77], [2.27, 0.0, 16.77], [2.27, 2.27, 16.77], [4.53, 4.53, 18.87], [2.27, 2.27, 19.4], [0.0, 0.0, 21.81], [2.27, 2.27, 22.34], [2.26, 0.0, 24.4], [0.0, 2.27, 24.43], [0.0, 9.06, 24.44], [2.27, 2.23, 26.55], [0.0, 4.58, 27.0], [0.0, 4.53, 6.57], [2.26, 6.79, 6.98], [2.26, 4.53, 9.09], [4.53, 6.8, 9.09], [4.53, 4.53, 9.04], [2.27, 6.8, 11.19], [0.0, 4.53, 11.72], [2.27, 6.8, 14.13], [0.0, 4.53, 14.66], [0.0, 6.8, 16.77], [2.27, 4.53, 16.77], [2.27, 6.8, 16.77], [4.53, 9.06, 18.87], [2.27, 6.8, 19.4], [0.0, 4.53, 21.81], [2.27, 6.8, 22.34], [2.27, 4.53, 24.44], [0.0, 6.79, 24.42], [0.0, 4.53, 24.42], [2.27, 6.83, 26.59], [0.0, 9.03, 26.89], [0.0, 8.0, 45.23], [2.27, 6.21, 45.23], [2.27, 1.59, 45.27], [0.0, 4.32, 45.0], [2.27, 5.92, 42.33], [0.0, 4.03, 42.13], [0.01, 8.57, 42.08], [2.27, 2.14, 41.95], [0.0, 3.79, 39.26], [2.27, 1.89, 39.04], [2.27, 6.42, 39.04], [0.01, 9.05, 38.83], [2.27, 1.63, 36.15], [0.0, 8.79, 35.94], [0.01, 4.26, 35.94], [2.27, 6.89, 35.73], [0.01, 8.55, 33.09], [2.27, 6.67, 32.81], [2.27, 2.15, 32.88], [0.01, 4.79, 32.66], [2.27, 6.4, 29.8], [0.0, 4.46, 29.82], [0.0, 0.07, 29.95], [2.27, 2.62, 29.53]], "relaxed_positions_A": [[0.0, 0.0, 6.57], [2.26, 2.26, 6.98], [2.26, 0.0, 9.09], [4.53, 2.27, 9.09], [4.53, 9.06, 9.04], [2.27, 2.27, 11.19], [0.0, 0.0, 11.72], [2.27, 2.27, 14.13], [0.0, 0.0, 14.66], [0.0, 2.27, 16.77], [2.27, 0.0, 16.77], [2.27, 2.27, 16.77], [4.53, 4.53, 18.87], [2.27, 2.27, 19.4], [0.0, 0.0, 21.81], [2.27, 2.27, 22.34], [2.27, -0.0, 24.41], [0.0, 2.27, 24.44], [0.0, 9.06, 24.43], [2.27, 2.23, 26.55], [0.0, 4.58, 27.03], [0.0, 4.53, 6.57], [2.26, 6.79, 6.98], [2.26, 4.53, 9.09], [4.53, 6.8, 9.09], [4.53, 4.53, 9.04], [2.27, 6.8, 11.19], [0.0, 4.53, 11.72], [2.27, 6.8, 14.13], [0.0, 4.53, 14.66], [0.0, 6.8, 16.77], [2.27, 4.53, 16.77], [2.27, 6.8, 16.77], [4.53, 9.06, 18.87], [2.27, 6.8, 19.4], [0.0, 4.53, 21.81], [2.27, 6.8, 22.34], [2.27, 4.53, 24.45], [0.0, 6.79, 24.42], [0.0, 4.53, 24.4], [2.27, 6.82, 26.58], [0.0, 9.03, 26.91], [0.0, 8.01, 45.25], [2.27, 6.23, 45.25], [2.27, 1.61, 45.29], [-0.0, 4.33, 45.01], [2.27, 5.94, 42.35], [0.0, 4.05, 42.15], [0.0, 8.58, 42.1], [2.27, 2.15, 41.97], [0.0, 3.8, 39.27], [2.27, 1.9, 39.06], [2.27, 6.43, 39.06], [0.0, 9.06, 38.85], [2.27, 1.64, 36.17], [0.0, 8.81, 35.96], [0.0, 4.27, 35.96], [2.27, 6.91, 35.75], [0.0, 8.54, 33.12], [2.27, 6.67, 32.82], [2.27, 2.15, 32.88], [0.0, 4.79, 32.69], [2.27, 6.39, 29.85], [0.0, 4.46, 29.83], [0.0, 0.06, 29.96], [2.27, 2.62, 29.56]], "largest_force_eV_per_A": 0.049}, "run_times": ["structure search with the learned potential PET-MAD and D3 (66 atoms): 81 s on 16 vCPUs (Intel Xeon).", "r²SCAN+rVV10 potentials and edges of a bulk crystal in our DFT code, 2 runs (4 to 7 atoms): 5 to 8 s each on 16 vCPUs (AMD EPYC).", "HSE06 band edges of a bulk crystal in our DFT code, 2 runs (4 to 7 atoms): 9 s each on 16 vCPUs (AMD EPYC).", "r²SCAN+rVV10 relaxation of a slab in our DFT code, 3 runs (24 to 66 atoms): 17 to 74 s each on 16 vCPUs (AMD EPYC).", "r²SCAN+rVV10 single point of a slab in our DFT code, 3 runs (24 to 66 atoms): 19 to 170 s each on 16 vCPUs (AMD EPYC)."]}